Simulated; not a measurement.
{"formula": "K2Li2GeO4", "space_group": "P-1", "property": "effective masses", "method": {"name": "r²SCAN without spin–orbit coupling or phonons, as the bare bands' conductivity masses, averaged over each edge's carriers at 300 K", "program": "The DFT code and BoltzTraP2 26.3.1", "known_error": "We have no test on bands as narrow as its holes', whose masses depend strongly on the functional, and whose real carriers often hop as small polarons, while in our tests the electrons' masses of 12 semiconductors were 8% off HSE06's."}, "notes": ["A carrier's mass is the harmonic mean over directions.", "The distance to the next band is the least at one k-point, among the states within 0.1 eV of the edge.", "Values are capped at 50 mₑ. A heavier mass is only rough, and the interpolation's noise can make it far too light.", "Coordinates of k are in the reciprocal axes of the conventional cell.", "The remaining notes are on the crystal's structure and ground state.", "The gap in r²SCAN is typically 20 to 30% too narrow, by our tests."], "values": {"electron_mass_mₑ": 0.49, "electron_masses_by_direction_mₑ": {"at 12° from [011]": 0.46, "at 10° from the normal to the bc plane": 0.49, "at 24° from the normal to the ac plane": 0.51}, "electron_density_of_states_mass_mₑ": 0.48, "effective_density_of_conduction_states_at_300_K_per_cm3": 8.3e+18, "conduction_bottom_at": "Γ", "distance_to_the_next_conduction_band_eV": 1.93, "hole_mass_mₑ": 6.0, "hole_masses_by_direction_mₑ": {"at 11° from [11−1]": 2.8, "at 20° from [1−11]": 8.0, "at 24° from [1−1−1]": "over 50"}, "hole_density_of_states_mass_mₑ": 9.8, "effective_density_of_valence_states_at_300_K_per_cm3": 7.7e+20, "valence_top_at": "zone-boundary point k = (0, 0.5, 0)", "distance_to_the_next_valence_band_eV": 0.03}, "structure": {"cell": {"a": 5.513, "b": 5.659, "c": 8.49, "alpha": 82.73, "beta": 72.33, "gamma": 83.05}, "sites": [["K", "2i", 0.0284, 0.1524, 0.2689], ["K", "2i", 0.2837, 0.7269, 0.0247], ["Li", "2i", 0.1947, 0.5921, 0.4192], ["Li", "2i", 0.4245, 0.1856, 0.4392], ["Ge", "2i", 0.3523, 0.311, 0.735], ["O", "2i", 0.1269, 0.3598, 0.6197], ["O", "2i", 0.2238, 0.1967, 0.9389], ["O", "2i", 0.3907, 0.8723, 0.3905], ["O", "2i", 0.4973, 0.4286, 0.2687]], "relaxed_in": "r²SCAN", "starting_structure": "a guess, made by putting other elements into another crystal's structure, and relaxing or resizing it with learned potentials"}, "ground_state": {"method": "r²SCAN", "program": "dft", "energy_above_hull_meV_per_atom": 2, "magnetic_order": "none"}, "notes_on_the_results": {"notes": ["Holes, whose edge lies at the zone-boundary point k = (0, 0.5, 0): 2.80 mₑ at 11° from [11−1], 8.03 at 20° from [1−11] and 67 at 24° from [1−1−1], with a harmonic mean of 6.03. Their density-of-states mass, with all bands and valleys, is 9.82 mₑ. At the edge's own wavevector, the next band lies 0.24 eV lower. Among the states within 0.1 eV of the edge, that vertical distance falls to about 0.03 eV."]}, "run_times": {"this_property": ["r²SCAN single point with band energies, 5 runs (18 atoms, 48 k-points): from 10 s (bands at 269 k-points) to 19 s (bands at 320 k-points) on 16 vCPUs, summing to 63 s.", "BoltzTraP2, band interpolation and Boltzmann transport (18 atoms, 7 bands, 644 irreducible k-points): 9 s on 4 vCPUs (Intel Xeon).", "Together these used 17 vCPU-minutes."]}}